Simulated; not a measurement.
{"formula": "Ru2RhAl3", "space_group": "Cmmm", "property": "orbital make-up of the electronic states", "method": {"name": "r²SCAN, with Löwdin's projections of the states", "program": "our DFT code", "known_error": "In our tests on 61 crystals, our DFT code and VASP agreed within 0.05 eV on a centre and 1 point on a share nine times in ten, but another choice of orbitals often changes a share by 10 to 60% of itself, and typically moves a centre by 0.1 eV, or by 0.3 for an early metal's d and 0.7 for a metal's p."}, "notes": ["Our DFT code projects the states on free atoms' orbitals, made orthogonal by Löwdin's method, and our own script averages over energy, so counts and shares are approximate.", "A shell's centre is the mean energy of the middle 80% of its filled states, over all its element's atoms, and its marks are the means around their 10% and 90% points. Its count includes its share of the bonds, so a formally empty shell has one too.", "Energies are from the Fermi level, and states are counted down to −12 eV, or −17 for Al 3p. A shell may have gaps between its marks, so its centre is a mean and needn't be a level. Weight in a distant band can pull a mark far out, and the centre too.", "Densities of states are of both spins, and are converged to about 5%, except beside narrow peaks and in dips. Those at the Fermi level are averaged over about 0.1 eV, so beside a steep edge they take in its tail.", "The rest of the states lies in shells that aren't named, such as most elements' outer s, or in no orbital, as between the atoms. Most metals' empty p shells aren't projected on, so their neighbours' counts and shares take in part of that weight."], "structure": {"cell": {"a": 4.213, "b": 12.64, "c": 2.98}, "sites": [["Ru", "4i", 0, 0.335, 0], ["Rh", "2a", 0, 0, 0], ["Al", "2c", 0.5, 0, 0.5], ["Al", "4j", 0, 0.1689, 0.5]], "relaxed_in": "r²SCAN", "starting_structure": "a guess, made by putting other elements into another crystal's structure, and relaxing or resizing it with learned potentials"}, "values": {"filled_shells": {"Ru 4d": {"electrons_per_atom": 7.6, "centre_eV": -2.06, "lower_mark_eV": -4.8, "upper_mark_eV": -0.4}, "Rh 4d": {"electrons_per_atom": 8.5, "centre_eV": -2.74, "lower_mark_eV": -5.1, "upper_mark_eV": -1.0}, "Al 3p": {"electrons_per_atom": 2.0, "centre_eV": -3.78, "lower_mark_eV": -7.1, "upper_mark_eV": -1.0}}, "states_at_the_fermi_level_per_eV_per_atom": 0.61, "mean_states_per_eV_per_atom_in_ranges_from_the_fermi_level": {"−1.5 to 0 eV": 1.08, "−0.3 to 0 eV": 0.86, "0 to 0.3 eV": 0.37, "0 to 1.5 eV": 0.2}, "shares_at_the_fermi_level_percent": {"Ru 4d": 71, "Rh 4d": 13, "Al 3p": 11, "the rest": 5}, "states_at_the_fermi_level_per_eV_per_atom_of_its_element": {"Ru 4d": 1.31, "Rh 4d": 0.47, "Al 3p": 0.14}}, "ground_state": {"method": "r²SCAN", "program": "our DFT code", "energy_above_hull_meV_per_atom": 7, "magnetic_order": "none"}, "notes_on_the_results": {"notes": ["Within 1.5 eV of the Fermi level the density of states, per eV and atom and averaged over about 0.1 eV, is highest (1.45) at −1.00 eV. It stays above half of that from −2.38 to −0.03 eV, which reaches beyond those 1.5 eV. Within 1.5 eV of the Fermi level it is lowest (0.12) at +1.25 eV."]}, "run_times": {"this_property": ["Our DFT code, r²SCAN single point with density of states (6 atoms, 972 k-points, 6,358-point k-mesh for the density of states): 10 s on 16 vCPUs (AMD EPYC)."]}}